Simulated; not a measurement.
{"formula": "MgSnP14", "space_group": "Pnma", "property": "effective masses", "method": {"name": "r²SCAN without spin–orbit coupling or phonons, as the bare bands' conductivity masses, averaged over each edge's carriers at 300 K", "program": "The DFT code and BoltzTraP2 26.3.1", "known_error": "In our tests against HSE06 with spin–orbit coupling, r²SCAN's mean masses were 8% off for the electrons of 12 semiconductors and 13% off for the holes of nine, which were mostly too light."}, "notes": ["A carrier's mass is the harmonic mean over directions.", "The distance to the next band is the least at one k-point, among the states within 0.1 eV of the edge.", "The calculated cell is nearly 3 copies of a smaller one. That folds the bands, so the next band can be the same one, brought from another wavevector.", "The remaining notes are on the crystal's structure and ground state.", "The gap in r²SCAN is typically 20 to 30% too narrow, by our tests."], "structure": {"cell": {"a": 13.212, "b": 9.82, "c": 11.087}, "sites": [["Mg", "4c", 0.1786, 0.25, 0.0055], ["Sn", "4c", 0.3327, 0.25, 0.3997], ["P", "4c", 0.0285, 0.25, 0.1624], ["P", "4c", 0.0905, 0.25, 0.6072], ["P", "4c", 0.3276, 0.25, 0.1573], ["P", "4c", 0.4512, 0.25, 0.7769], ["P", "8d", 0.0244, 0.5763, 0.1529], ["P", "8d", 0.0602, 0.0819, 0.2882], ["P", "8d", 0.0809, 0.5788, 0.5908], ["P", "8d", 0.1391, 0.0477, 0.8652], ["P", "8d", 0.1799, 0.0762, 0.6759]], "relaxed_in": "r²SCAN", "starting_structure": "a guess, made by putting other elements into another crystal's structure, and relaxing or resizing it with learned potentials"}, "values": {"electron_mass_mₑ": 1.1, "electron_masses_by_direction_mₑ": {"along b": 0.51, "along c": 1.4, "along a": 7.6}, "electron_density_of_states_mass_mₑ": 5.1, "effective_density_of_conduction_states_at_300_K_per_cm3": 2.9e+20, "distance_to_the_next_conduction_band_eV": 0.0, "hole_mass_mₑ": 1.4, "hole_masses_by_direction_mₑ": {"along b": 0.72, "along c": 1.8, "along a": 4.0}, "hole_density_of_states_mass_mₑ": 2.7, "effective_density_of_valence_states_at_300_K_per_cm3": 1.1e+20, "distance_to_the_next_valence_band_eV": 0.0}, "ground_state": {"method": "r²SCAN", "program": "dft", "energy_above_hull_meV_per_atom": 6, "magnetic_order": "none"}, "run_times": {"this_property": ["r²SCAN single point with band energies, 7 runs (64 atoms, 8 k-points): from 10 s (bands at 2 k-points) to 3.5 min (bands at 320 k-points) on 16 vCPUs (AMD EPYC), summing to 13 min.", "BoltzTraP2, band interpolation and Boltzmann transport (64 atoms, 18 bands, 584 irreducible k-points): 10 s on 4 vCPUs (AMD EPYC).", "Together these used 3.4 vCPU-hours."]}}